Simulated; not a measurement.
{"formula": "Fr2(NH3)H2", "space_group": "Cm", "property": "band gap", "method": {"name": "HSE06, without phonons or spin–orbit coupling, but for the values that name the coupling", "program": "dft", "known_error": "In our tests on 150 semiconductors to which it gave 1 to 4 eV, HSE06 missed the measured gap by 0.3 eV on average, and was up to about 1 eV too narrow in ionic ones."}, "notes": ["The change that spin–orbit coupling makes to the gap is from HSE06 made self-consistent with it.", "Coordinates of k are in the reciprocal axes of the conventional cell.", "The remaining notes are on the crystal's structure and ground state.", "Nearly all the compounds of Fr from which the hull is built are copies of like elements' compounds, so a missing competing phase is likelier than usual."], "structure": {"cell": {"a": 10.75, "b": 4.58, "c": 7.195, "beta": 96.51}, "sites": [["Fr", "2a", 0, 0, 0], ["Fr", "2a", 0.2978, 0, 0.4044], ["N", "2a", 0.5608, 0, 0.6943], ["H", "2a", 0.0119, 0, 0.449], ["H", "2a", 0.6382, 0, 0.7911], ["H", "2a", 0.7187, 0, 0.081], ["H", "4b", 0.0611, 0.3185, 0.6098]], "relaxed_in": "r²SCAN", "starting_structure": "a guess, made by putting other elements into another crystal's structure, with its cell estimated from like compounds, by learned potentials and a fit to DFT's volumes"}, "values": {"band_gap_eV": 3.57, "gap_type": "direct", "valence_top_at": "zone-boundary point k = (1, 0, −0.5)", "conduction_bottom_at": "zone-boundary point k = (1, 0, −0.5)", "least_direct_gap_eV": 3.57, "band_gap_with_spin_orbit_eV": 3.52, "gap_type_with_spin_orbit": "indirect, but nearly direct", "least_direct_gap_with_spin_orbit_eV": 3.55}, "ground_state": {"method": "r²SCAN", "program": "dft", "energy_above_hull_meV_per_atom": 15, "band_gap_eV": 3.03, "band_gap_with_spin_orbit_eV": 2.99, "magnetic_order": "none"}, "run_times": {"this_property": ["HSE06 single point with band energies, 2 runs (8 atoms, 30 k-points): 10 s (bands at 2 k-points) and 17 s (bands at 7 k-points) on 16 vCPUs (Intel Xeon).", "HSE06+SOC single point with band energies (8 atoms, 30 k-points, bands at 2 k-points): 6.5 min on 32 vCPUs (Intel Xeon).", "Together these used 3.6 vCPU-hours."]}}